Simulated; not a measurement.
{"property": "local vibrational modes of a defect", "host": "In₀.₅Ga₀.₅As, with In and Ga in alternate (001) planes (the real alloy is mostly random)", "formula": "InGaAs2", "defect": "Si on a site of In paired with an interstitial H", "symbol": "Si_In–H_i", "charge": "0", "space_group_of_the_host": "P-4m2", "series": ["Local modes of an interstitial H paired with another defect, in In₀.₅Ga₀.₅As, with In and Ga in alternate (001) planes (the real alloy is mostly random)", "Local modes of Si_In–H_i in In₀.₅Ga₀.₅As, with In and Ga in alternate (001) planes (the real alloy is mostly random), by charge", "Local modes of Si_In–H_i(0) across hosts"], "method": "Every value is calculated by DFT, and not measured, in the plane-wave PAW program VASP 6.6.1, and is in the meta-GGA r²SCAN unless it's under another method's name. The cell has 64 sites, on the lattice of r²SCAN in our DFT code, with a shifted 2×2×2 k-mesh, a cutoff of 500 eV and the PAW files As_GW, Ga_d_GW, H_GW, In_d and Si. Each run began with a rough one in PBEsol. The form and spin that it starts from were the lowest at this charge in HSE06, in a search of many sites, shapes and spins in our DFT code, on an earlier build, in which this charge is stable for some Fermi levels. That leaves out states whose carrier spreads into the host's bands. Such a search misses a lower form in about 4% of cases. r²SCAN relaxed that start, and moved each light atom (H#1 and Si#2) by ±0.02 Å along three axes. The other force constants began as the perfect supercell's in r²SCAN, with guessed springs for new bonds. Those that a local mode needs were then calculated, by further moves along it, until at least 95% of it lay along calculated moves. That analysis is by our own code. To compare methods, r²SCAN, the screened hybrid HSE06 and the GGAs PBEsol and RPBE were each set to relax the defect in a cell of 64 sites with one k-point, and to move it there along the highest of those modes, up to three (only the highest of a degenerate set), allowing for a small change in their shape. All keep that one lattice. Each method's own would change its values. A stretch's anharmonic levels solve Schrödinger's equation on r²SCAN's curve along that mode alone. That leaves out its coupling to bends, rotation and the neighbours' own motion, which matters most for H between two atoms or in a strong hydrogen bond. There is no dispersion term, spin–orbit coupling, temperature or zero-point expansion of the lattice.", "lab_check": "For modes of H, r²SCAN passed a check against 43 measured lines, mostly stretches, in Si, Ge, III–V and II–VI compounds and oxides. Taking the anharmonic fundamental where one is given, it was 3.3% off on average and 12% at worst, and its changes between defects in one host were 15% off, with the right sign in all 61 that were over 3%. Ten of those stretches have only a harmonic value, which was 5% too high on average. With the same anharmonic shifts, HSE06 was about 4% off (mostly too high), PBEsol 6% (mostly too low) and RPBE 3%. For modes of heavier atoms, r²SCAN passed a check against 45 measured lines in semiconductors, with none in an oxide. It found no mode for one. Its harmonic values of the rest were 2.0% off on average and 9% at worst, and its changes between defects in one host were 8% off, with the right sign in 269 of the 270 that were over 3%. HSE06 was about 2% off, and PBEsol and RPBE 3 to 4% too low. Over both H and heavier atoms, 45 isotope shifts were 4.6% off. Most of the measured lines were read in abstracts, reviews and tables, and no mode in a gap of the host's bands was among them.", "known_error": "No larger cell was tried in this host. In silicon, a cell of this size with this k-mesh mostly gave wavenumbers up to 3% lower than one of 216 sites, and another structure for H beside Pt or Ag. Harder PAW files at 950 eV changed 115 defects' modes by 0.5% on average and 7% at most. Moving every atom changed three defects' by at most 0.2%. A mode near a band's edge can count as local in one cell and not in another, and one can be missed if it's weakly localised, above all in a gap, or if it lies mostly on a displaced neighbour. Under 1,000 cm⁻¹ HSE06's values, which come from its forces, are now and then rough. ", "definitions": "A local mode here lies outside the perfect crystal's phonon bands (over 1% above their top, or in a gap and 2.5% clear of them), and has at least 30% of its kinetic energy on the light atoms and their neighbours. The defect's other atoms may have modes of their own, which are given apart, and only where they were calculated and lie over 2% above the bands. The point group is that of the atoms within about 3 Å of the defect, to 0.05 Å. Modes that it makes degenerate are given as one, at their mean, since the cell's shape and its k-points can split them, and can lower the point group too. Wavenumbers are harmonic unless they're called anharmonic, and are for each element's commonest isotope. Whether a mode shows in infrared absorption or Raman scattering isn't calculated. A light atom's force constants and own wavenumbers are with every other atom held, along its three principal axes, and aren't lines of a spectrum. Its quartiles are those of the wavenumbers among which its kinetic energy along that axis is shared once all atoms move. Inside the host's bands these are rough, since they rest mostly on the perfect crystal's force constants, and are no sharp lines. A small v is a vacancy.", "notes": ["The perfect host's force constants were partly calculated with the PAW file In_d_GW in place of In_d."], "structure_in_r²SCAN": {"shape": "One H lies between the sites, with 1 Si at 1.52 Å, 1 In at 2.63 Å, 2 Ga at 2.70 to 2.71 Å and 6 As at 2.77 to 3.12 Å. One Si lies 0.70 Å from a 4-fold site of In, with 1 H at 1.52 Å and 4 As at 2.40 to 2.93 Å. Those two atoms are 1.52 Å apart.", "point_group": "Cs", "atoms_Å": {"H#1": "0.000 0.000 0.000", "Si#2": "0.000 1.274 0.831", "As#3": "-2.026 1.868 -0.308", "As#4": "2.026 1.868 -0.309", "As#5": "0.001 -0.160 2.790", "As#6": "0.000 3.595 2.612"}, "largest_force_left_eV/Å": 0.01}, "electrons_in_r²SCAN": {"net_spin_μB": 0, "least_gap_within_one_spin_at_the_k_point_eV": 1.31, "energies_of_other_net_spins_above_it_unrelaxed_with_64_sites_and_one_k_point_eV": {"2 μB": 1.41}}, "top_of_the_host's_phonon_bands_in_r²SCAN": "267 cm⁻¹, from the force constants of a perfect cell of 216 sites. Those lack the long-range field of the longest longitudinal optical waves, which may lie higher, or in a gap. Without that field a gap among the optical bands can also close, and a mode in it then isn't listed.", "local_modes": [{"r²SCAN_wavenumber_cm⁻¹": 1933, "degeneracy": 1, "lies": "623% above the host's phonon bands", "motion": "It mainly stretches Si#2–H#1.", "shares_of_its_kinetic_energy": {"H#1": 0.97, "Si#2": 0.03}, "moves_for_a_longest_of_1": {"H#1": "0.00 -0.84 -0.54"}, "changes_of_bonds_with_those_moves": {"H#1–Si#2": 1.03}, "direction_of_H#1's_move": "57° from the c axis", "isotopes_in_r²SCAN": [{"change": "D in place of H at H#1", "wavenumber_cm⁻¹": 1387, "shift_cm⁻¹": -546.0, "ratio_of_H's_to_D's": 1.394}, {"change": "³⁰Si in place of ²⁸Si at Si#2", "wavenumber_cm⁻¹": 1931, "shift_cm⁻¹": -1.9}], "anharmonic_in_r²SCAN": {"fundamental_cm⁻¹": 1848, "change_from_the_harmonic_%": -4.4, "first_overtone_cm⁻¹": 3611, "fundamental_with_D_cm⁻¹": 1343, "ratio_of_H's_to_D's": 1.376, "change_in_Si#2–H#1_in_Å_and_energy_in_eV": ["-0.341 1.423", "-0.170 0.261", "0.000 0.000", "0.170 0.148", "0.341 0.461", "0.511 0.823"], "notes": ["Of the terms that are left out, the neighbours' giving way to its mean pull would by itself lower it by roughly 1%."]}, "by_method_with_64_sites_and_one_k_point_cm⁻¹": {"r²SCAN": 1941, "HSE06": 1928, "PBEsol": 1805, "RPBE": 1868}, "methods'_range_as_%_of_their_mean": 7.2}, {"r²SCAN_wavenumber_cm⁻¹": 892, "degeneracy": 1, "lies": "234% above the host's phonon bands", "motion": "H#1 moves across its bond to Si#2: a bend, or wag.", "shares_of_its_kinetic_energy": {"H#1": 0.99}, "moves_for_a_longest_of_1": {"H#1": "0.00 0.54 -0.84"}, "direction_of_H#1's_move": "33° from the c axis", "isotopes_in_r²SCAN": [{"change": "D in place of H at H#1", "wavenumber_cm⁻¹": 634, "shift_cm⁻¹": -257.5, "ratio_of_H's_to_D's": 1.406}], "by_method_with_64_sites_and_one_k_point_cm⁻¹": {"r²SCAN": 910, "HSE06": 898, "PBEsol": 830, "RPBE": 872}, "methods'_range_as_%_of_their_mean": 9.1}, {"r²SCAN_wavenumber_cm⁻¹": 817, "degeneracy": 1, "lies": "206% above the host's phonon bands", "motion": "H#1 moves across its bond to Si#2: a bend, or wag.", "shares_of_its_kinetic_energy": {"H#1": 0.98}, "moves_for_a_longest_of_1": {"H#1": "-1.00 0.00 0.00"}, "direction_of_H#1's_move": "90° from the c axis", "isotopes_in_r²SCAN": [{"change": "D in place of H at H#1", "wavenumber_cm⁻¹": 584, "shift_cm⁻¹": -233.5, "ratio_of_H's_to_D's": 1.4}], "by_method_with_64_sites_and_one_k_point_cm⁻¹": {"r²SCAN": 825, "HSE06": 820, "PBEsol": 750, "RPBE": 784}, "methods'_range_as_%_of_their_mean": 9.5}, {"r²SCAN_wavenumber_cm⁻¹": 382, "degeneracy": 1, "lies": "43% above the host's phonon bands", "shares_of_its_kinetic_energy": {"Si#2": 0.81, "As#3": 0.09, "As#4": 0.08}, "moves_for_a_longest_of_1": {"H#1": "0.43 0.00 0.00", "Si#2": "1.00 -0.01 0.01", "As#3": "-0.18 0.06 -0.07", "As#4": "-0.18 -0.05 0.06", "As#5": "-0.05 0.00 0.00"}, "changes_of_bonds_with_those_moves": {"Si#2–As#3": 1.05, "Si#2–As#4": -1.03}, "direction_of_Si#2's_move": "89° from the c axis", "isotopes_in_r²SCAN": [{"change": "³⁰Si in place of ²⁸Si at Si#2", "wavenumber_cm⁻¹": 371, "shift_cm⁻¹": -10.4}]}, {"r²SCAN_wavenumber_cm⁻¹": 376, "degeneracy": 1, "lies": "41% above the host's phonon bands", "shares_of_its_kinetic_energy": {"Si#2": 0.82, "As#5": 0.09, "As#4": 0.04, "As#3": 0.04}, "moves_for_a_longest_of_1": {"H#1": "0.01 0.16 -0.22", "Si#2": "0.02 0.56 -0.83", "As#3": "0.08 -0.06 0.08", "As#4": "-0.09 -0.06 0.08", "As#5": "0.00 -0.10 0.17"}, "changes_of_bonds_with_those_moves": {"Si#2–As#3": -0.64, "Si#2–As#4": -0.68, "Si#2–As#5": 1.2}, "direction_of_Si#2's_move": "34° from the c axis", "isotopes_in_r²SCAN": [{"change": "³⁰Si in place of ²⁸Si at Si#2", "wavenumber_cm⁻¹": 365, "shift_cm⁻¹": -10.4}]}], "light_atoms_in_r²SCAN": [{"atom": "H#1", "neighbours_Å": {"Si#2": 1.521}, "principal_axes": [{"axis": "0.00 -0.84 -0.54", "force_constant_eV/Å²": 13.5, "own_wavenumber_cm⁻¹": 1905, "quartiles_cm⁻¹": [1930, 1930, 1930]}, {"axis": "0.00 -0.54 0.84", "force_constant_eV/Å²": 2.92, "own_wavenumber_cm⁻¹": 888, "quartiles_cm⁻¹": [890, 890, 890]}, {"axis": "1.00 0.00 0.00", "force_constant_eV/Å²": 2.44, "own_wavenumber_cm⁻¹": 811, "quartiles_cm⁻¹": [820, 820, 820]}], "harmonic_zero_point_energy_saved_by_D_meV": 65}, {"atom": "Si#2", "neighbours_Å": {"H#1": 1.521, "As#3": 2.399, "As#4": 2.4, "As#5": 2.427, "As#6": 2.926}, "principal_axes": [{"axis": "0.00 0.90 0.44", "force_constant_eV/Å²": 14.1, "own_wavenumber_cm⁻¹": 370, "quartiles_cm⁻¹": [150, 160, 210]}, {"axis": "1.00 0.00 0.01", "force_constant_eV/Å²": 13.1, "own_wavenumber_cm⁻¹": 357, "quartiles_cm⁻¹": [380, 380, 380]}, {"axis": "0.01 0.44 -0.90", "force_constant_eV/Å²": 12.6, "own_wavenumber_cm⁻¹": 350, "quartiles_cm⁻¹": [380, 380, 380]}]}], "bonds_by_method_with_64_sites_and_one_k_point_Å": {"H#1–Si#2": {"r²SCAN": 1.517, "HSE06": 1.522, "PBEsol": 1.547, "RPBE": 1.532}}, "host_crystal": {"primitive_cell_Å": ["4.1530 0.0000 0.0000", "0.0000 4.1530 0.0000", "0.0000 0.0000 5.9224"], "supercell_matrices": {"64 sites": [[2, -2, 0], [2, 2, 0], [0, 0, 2]]}}, "run_times": ["r²SCAN relaxation, force constants and local modes, in VASP, in the small cell, on a 2×2×2 k-mesh (65 atoms): 9,870 s on 32 vCPUs (Intel Xeon).", "r²SCAN relaxation and displacements, in VASP, in the small cell (65 atoms): 2,433 s on 16 vCPUs (Intel Xeon).", "HSE06 relaxation and displacements, in VASP, in the small cell (65 atoms): 2,916 s on 32 vCPUs (Intel Xeon).", "PBEsol relaxation and displacements, in VASP, in the small cell (65 atoms): 857 s on 16 vCPUs (Intel Xeon).", "RPBE relaxation and displacements, in VASP, in the small cell (65 atoms): 675 s on 16 vCPUs (Intel Xeon).", "r²SCAN single point at another spin, in VASP, in the small cell (65 atoms): 98 s on 32 vCPUs (AMD EPYC)."]}